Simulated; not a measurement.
{"series": "Pairs of a vacancy of Ga with a defect on a site of N in wurtzite GaN, at the charge -2", "what_changes": "the partner", "about": "These values are gathered from the members' own records, and the series may have further members that aren't given here. A pair of members is compared in the methods that have both. The methods disagree on it if two put it in opposite orders, each by more than any stated margin, and it's otherwise too close to tell if one is within that margin. Signs are counted likewise. A percentage is null where the mean size is within the margin. Agreement between methods doesn't show that they're right.", "quantities": [{"quantity": "the relaxation volume with the Fermi level tied to the valence band's edge, in Å³", "methods_and_checks": ["Plane-wave PAW DFT, from supercells' stresses, with each method on its own lattice. Against measurements, and as a share of their mean size, HSE06 missed the volumes of 12 dopants in Si, Ge, GaAs and diamond by 20% on average, the pressure shifts of 16 levels in Si, Ge, GaAs and InP by 19%, and the traceless dipoles of 6 defects in Si and diamond by 26%, with every clear sign right. Most of those levels' shifts are largely the band's own. No other host was checked, and so no oxide or nitride."], "members": [{"member": "As on a site of N", "HSE06": 9.4, "DD-r²SCAN": 9.5, "r²SCAN": 9.2}, {"member": "O on a site of N", "HSE06": 2.8, "DD-r²SCAN": 2.4, "r²SCAN": 1.9}, {"member": "a vacancy of N", "HSE06": -1.6, "DD-r²SCAN": -2.1, "r²SCAN": -2.6}], "agreement": {"margin": 0.7, "all methods": {"on_each_member's_sign": {"agree": 3, "disagree": 0}, "on_each_pair's_order": {"agree": 3, "disagree": 0}}, "DD-r²SCAN against HSE06": {"on_each_member's_sign": {"agree": 3, "disagree": 0}, "on_each_pair's_order": {"agree": 3, "disagree": 0}, "mean_difference": -0.267, "mean_absolute_difference_as_percent_of_the_mean_size": 7.2, "mean_absolute_difference_in_changes_between_members_as_percent_of_their_mean_size": 5.5}, "r²SCAN against HSE06": {"on_each_member's_sign": {"agree": 3, "disagree": 0}, "on_each_pair's_order": {"agree": 3, "disagree": 0}, "mean_difference": -0.7, "mean_absolute_difference_as_percent_of_the_mean_size": 15.2, "mean_absolute_difference_in_changes_between_members_as_percent_of_their_mean_size": 7.3}}}]}